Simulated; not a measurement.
{"formula": "Sc5AlSb2", "space_group": "I4/mcm", "property": "orbital make-up of the electronic states", "method": {"name": "r²SCAN, with Löwdin's projections of the states", "program": "our DFT code", "known_error": "In our tests on 61 crystals, our DFT code and VASP agreed within 0.05 eV on a centre and 1 point on a share nine times in ten, but another choice of orbitals often changes a share by 10 to 60% of itself, and typically moves a centre by 0.1 eV, or by 0.3 for an early metal's d and 0.7 for a metal's p."}, "notes": ["Our DFT code projects the states on free atoms' orbitals, made orthogonal by Löwdin's method, and our own script averages over energy, so counts and shares are approximate.", "A shell's centre is the mean energy of the middle 80% of its filled states, over all its element's atoms, and its marks are the means around their 10% and 90% points. Its count includes its share of the bonds, so a formally empty shell has one too.", "Energies are from the Fermi level, and states are counted down to −17 eV. A shell may have gaps between its marks, so its centre is a mean and needn't be a level. Weight in a distant band can pull a mark far out, and the centre too.", "Densities of states are of both spins, and are converged to about 5%, except beside narrow peaks and in dips. Those at the Fermi level are averaged over about 0.1 eV, so beside a steep edge they take in its tail.", "The rest of the states lies in shells that aren't named, such as most elements' outer s, or in no orbital, as between the atoms. Most metals' empty p shells aren't projected on, so their neighbours' counts and shares take in part of that weight.", "The d shell of Sc is wide enough to take in part of the neighbours' states, so its weight in the filled states and at the Fermi level can be too high.", "These states are calculated without spin–orbit coupling, which would split Sb 5p.", "The remaining notes are on the crystal's structure and ground state.", "r²SCAN can give a metal moments that are too large, or that the real one lacks, and can choose the wrong order."], "structure": {"cell": {"a": 11.205, "c": 5.677}, "sites": [["Sc", "4b", 0, 0.5, 0.25], ["Sc", "16k", 0.0781, 0.2148, 0], ["Al", "4a", 0, 0, 0.25], ["Sb", "8h", 0.161, 0.661, 0]], "relaxed_in": "r²SCAN", "starting_structure": "a guess, made by putting other elements into another crystal's structure, and relaxing or resizing it with learned potentials"}, "values": {"filled_shells": {"Sc 3d": {"electrons_per_atom": 1.9, "centre_eV": -1.57, "lower_mark_eV": -4.8, "upper_mark_eV": -0.2}, "Al 3p": {"electrons_per_atom": 2.7, "centre_eV": -2.05, "lower_mark_eV": -5.1, "upper_mark_eV": -0.7}, "Sb 5s": {"electrons_per_atom": 1.5, "centre_eV": -10.15, "lower_mark_eV": -10.7, "upper_mark_eV": -8.5}, "Sb 5p": {"electrons_per_atom": 4.0, "centre_eV": -3.41, "lower_mark_eV": -4.8, "upper_mark_eV": -2.1}}, "states_at_the_fermi_level_per_eV_per_atom": 0.67, "mean_states_per_eV_per_atom_in_ranges_from_the_fermi_level": {"−1.5 to 0 eV": 0.65, "−0.3 to 0 eV": 0.72, "0 to 0.3 eV": 0.64, "0 to 1.5 eV": 0.9}, "shares_at_the_fermi_level_percent": {"Sc 3d": 83, "Al 3p": 3, "Sb 5p": 2, "the rest": 11}, "states_at_the_fermi_level_per_eV_per_atom_of_its_element": {"Sc 3d": 0.89, "Al 3p": 0.18, "Sb 5s": 0.007, "Sb 5p": 0.064}}, "ground_state": {"method": "r²SCAN", "program": "our DFT code", "energy_above_hull_meV_per_atom": 0, "magnetic_order": "ferromagnetic"}, "notes_on_the_results": {"notes": ["Within 1.5 eV of the Fermi level the density of states, per eV and atom and averaged over about 0.1 eV, is highest (1.20) at +0.65 eV. Within 1.5 eV of the Fermi level it is lowest (0.51) at −1.25 eV."]}, "run_times": {"this_property": ["Our DFT code, r²SCAN single point with density of states (16 atoms, 7×7×7 k-mesh, 13×13×13 k-mesh for the density of states, spin-polarised): 2.6 min on 16 vCPUs (Intel Xeon)."]}}